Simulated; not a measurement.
{"formula": "BaCaPd8B2", "space_group": "P6/mmm", "property": "Bader charges", "method": {"name": "r²SCAN, with Bader's analysis of the density", "program": "our DFT code", "known_error": "In our tests on over 100 crystals, our DFT code's and VASP's mean charges of an element differed by 0.01 e in the median, and by about 0.3 e at most, in perchlorates, where our DFT code's match a calculation with all the electrons."}, "notes": ["A Bader charge is not an oxidation state: in a salt it's usually smaller, and in an alloy it also counts how the atoms share the space.", "Our own script averages the atoms' charges, and gives any maximum of the density on a bond between two like atoms of a non-metal or metalloid to those atoms.", "Electrons between the atoms, as in an electride, count as an atom's unless the density has a maximum there."], "values": {"mean_charges_e": {"Ba": 1.26, "Ca": 1.44, "Pd": -0.38, "B": 0.16}, "mean_basin_volumes_Å3": {"Ba": 23.9, "Ca": 13.1, "Pd": 18.5, "B": 7.2}}, "structure": {"cell": {"a": 5.535, "c": 7.528}, "sites": [["Ba", "1a", 0, 0, 0], ["Ca", "1b", 0, 0, 0.5], ["Pd", "2c", "1/3", "2/3", 0], ["Pd", "6i", 0.5, 0, 0.3084], ["B", "2d", "1/3", "2/3", 0.5]], "relaxed_in": "r²SCAN", "starting_structure": "a guess, made by putting other elements into another crystal's structure, and relaxing or resizing it with learned potentials"}, "ground_state": {"method": "r²SCAN", "program": "our DFT code", "energy_above_hull_meV_per_atom": 0, "magnetic_order": "none"}, "run_times": {"this_property": ["Our DFT code, r²SCAN single point with Bader charges (12 atoms, 567 k-points): 33 s on 4 vCPUs (AMD EPYC)."]}}